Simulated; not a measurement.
{"formula": "Mn3P4", "space_group": "C2/m", "property": "plasma frequency and Fermi velocity", "method": {"name": "r²SCAN", "program": "The DFT code and BoltzTraP2 26.3.1", "known_error": "In our tests on 28 metals, its plasma frequencies missed the measured ones by 13% in the median and were mostly too high, most of all in the magnets Fe and FeSn, at 1.7 and 2.6 times the measured."}, "notes": ["BoltzTraP2 interpolated the bands from 2223 irreducible k-points. The sums over the Fermi surface are at 300 K, without spin–orbit coupling. The plasma frequency is Drude's, unscreened. All electrons are taken to have one mean free path λ, which isn't calculated. Correlations that make electrons heavier are left out.", "These are the figures of the magnetic order that is given, and can change much with that order.", "The remaining notes are on the crystal's structure and ground state.", "r²SCAN can give a metal moments that are too large, or that the real one lacks, and can choose the wrong order."], "structure": {"cell": {"a": 11.209, "b": 3.265, "c": 5.852, "beta": 117.17}, "sites": [["Mn", "2a", 0, 0, 0], ["Mn", "4i", 0.2603, 0, 0.3063], ["P", "4i", 0.0895, 0, 0.4485], ["P", "4i", 0.3558, 0, 0.0202]], "relaxed_in": "r²SCAN", "starting_structure": "a guess, made by putting other elements into another crystal's structure, and relaxing or resizing it with learned potentials"}, "values": {"plasma_frequency_eV": 2.78, "rms_fermi_velocity_1e5_m_per_s": 3.6, "resistivity_times_mean_free_path_1e-16_ohm_m2": 24.3, "lowest_plasma_frequency_eV": 2.19, "highest_plasma_frequency_eV": 3.28, "resistivity_times_mean_free_path_along_best_axis_1e-16_ohm_m2": 16.9, "resistivity_times_mean_free_path_along_worst_axis_1e-16_ohm_m2": 37.8}, "ground_state": {"method": "r²SCAN", "program": "dft", "energy_above_hull_meV_per_atom": 68, "magnetic_order": "antiferromagnetic"}, "notes_on_the_results": {"notes": ["The plasma frequency is 3.28 eV along b, 2.75 along c and 2.19 normal to the bc plane, with a root mean square of 2.78. On their own k-mesh, these sums have 0.31 states per eV and atom at the Fermi level.", "The resistivity times λ is 16.9 × 10⁻¹⁶ Ω m² along b, 26.3 at 7° from c and 37.8 at 7° from the normal to the bc plane, with a harmonic mean of 24.3."]}, "run_times": {"this_property": ["r²SCAN single point with band energies, 11 runs (14 atoms, 504 k-points, spin-polarised): from 21 s (bands at 116 k-points) to 35 s (bands at 555 k-points) on 16 vCPUs (AMD EPYC), summing to 5.5 min.", "BoltzTraP2, band interpolation and Boltzmann transport, 4 runs (14 atoms, 12 bands): from 5 s (116 irreducible k-points) to 35 s (2,223 irreducible k-points) on 4 vCPUs (AMD EPYC), summing to 53 s.", "Together these used 92 vCPU-minutes."]}}